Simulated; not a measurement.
{"material": "F-43m GaN(100) on I-4 ZnIn₂Te₄(100)", "family": "junctions of semiconductors and insulators", "design": {"substrate": "ZnIn2Te4", "film": "GaN F-43m", "fit": 1}, "method": "One abrupt interface between two stoichiometric slabs in vacuum, at 0 K, with the film strained to the substrate. Indices are on the axes of each space group's standard setting. Each crystal was relaxed beforehand in r²SCAN+rVV10 in VASP. The learned potential PET-MAD ranked its faces and endings, and with D3 chose the arrangement, and but for magnetic metals and some other magnets set the film's thinning and inner displacements and each slab's far face, which DFT holds as they are. r²SCAN+rVV10 in our DFT code (PAW, 480 eV, dipole correction) relaxed up to 6 Å on each side of the interface, and the same atoms of each slab alone, for up to three pairs of endings. The values are those of the pair with the highest work of separation less the cost of its two cuts, which is the potential's less what the bare slabs gain in DFT. Band edges are those of the unstrained bulk crystals in HSE06, plus any spin–orbit shift from r²SCAN in VASP, lined up by the atoms' potentials in each slab's middle, and followed to the interface along any field there.", "check_against_measurements": {"summary": "The valence offsets were compared with published measurements on 103 pairs, whatever face was measured, and the conduction offsets on 40, many of them derived from measured gaps. They were 0.91 and 0.93 eV off (root mean square). Half of the valence offsets were within 0.38 eV, but 19 missed by over 1 eV, and the worst by 3.9 eV. Sorted afterwards, those with a face that is said to be made neutral by a partly filled plane, or with a warning of a field, did no better than predicting no change, and those with a gap of over 6 eV were about 1.2 eV off. The work and the dipole are unchecked. About a fifth of the library was added after this comparison: most of its magnets, ordered alloys and semimetals, every crystal of over 24 atoms, and those with Pr, Nd or a noble gas.", "properties": {"valence offset": {"bar": "missed, with a mean error in a change of 0.92 eV, against a bar of 0.35 and 1.76 for predicting no change", "least_change_taken_as_resolved": "0.95 eV"}, "conduction offset": {"bar": "missed, with a mean error in a change of 0.70 eV, against a bar of 0.35 and 1.42 for predicting no change", "least_change_taken_as_resolved": "0.95 eV"}}}, "known_limit": "Our DFT code often warns that a k-mesh, which is shifted off Γ, lacks the crystal's symmetry. For 107 bulk crystals with that warning, the HSE06 gaps were within 0.1 eV of VASP's. Its effect on the slabs is untested.", "warnings": ["Nothing tests how far the two crystals would react in time, or whether this interface could be grown. Other faces, endings or oxygen contents can give very different values."], "caution": "Some of these results are doubtful; see the notes after them.", "substrate": {"formula": "ZnIn2Te4", "space_group": "I-4", "lattice_lengths_A": [6.153, 6.153, 12.383], "face": "(100)", "cells_in_the_ending": 1, "outer_planes_before_relaxing": "Te₂, ZnIn₂ at 1.8 Å (the cut goes through a plane of Te₃, and leaves it partly filled, with Te₂)", "on_the_relaxed_bare_face": "each element's outermost atom lies at a depth of 0.0 Å for Te, 1.5 Å for In and 2.1 Å for Zn", "hse06_gap_eV": 1.45, "r2scan_rvv10_gap_without_spin_orbit_coupling_eV": 1.36, "spin_orbit_coupling_included": true, "bare_ionisation_energy_eV": 5.77, "bare_electron_affinity_eV": 4.32}, "film": {"formula": "GaN", "space_group": "F-43m", "lattice_lengths_A": [4.497, 4.497, 4.497], "face": "(100)", "cells_in_the_ending": 2, "outer_planes_before_relaxing": "N, Ga₂ at 1.1 Å, N₂ at 2.2 Å", "on_the_relaxed_bare_face": "each element's outermost atom lies at a depth of 0.0 Å for N and 0.7 Å for Ga", "note": "The lattice lengths are the unstrained crystal's, and the bare levels the strained film's.", "hse06_gap_eV": 3.0, "r2scan_rvv10_gap_without_spin_orbit_coupling_eV": 2.14, "spin_orbit_coupling_included": true, "bare_ionisation_energy_eV": 7.55, "bare_electron_affinity_eV": 4.55}, "fit": "8 cells of GaN(100) on 1 of ZnIn₂Te₄(100), with [011] along [010], in 76.2 Å² and 200 atoms; the film is strained by −2.6% and −3.2% in the plane and +3.1% along its normal", "values": {"valence_offset_eV": -1.29, "conduction_offset_eV": 0.27, "work_of_separation_J_per_m2": 1.67, "shortest_distance_across_A": 1.83, "interface_dipole_eV": 0.5, "alignment": "straddling (type I), with the lower conduction edge in ZnIn₂Te₄ and the higher valence edge in ZnIn₂Te₄"}, "standard_errors": {}, "definitions": {"valence_offset_eV": "The film's valence edge less the substrate's.", "conduction_offset_eV": "The film's conduction edge less the substrate's.", "work_of_separation_J_per_m2": "The energy to part the interface into two relaxed slabs, with the film still strained.", "shortest_distance_across_A": "The shortest distance between an atom of the substrate and one of the film.", "interface_dipole_eV": "How far joining raises the film's levels against the substrate's, from where a common vacuum level puts them."}, "search": ["the learned potential PET-MAD, with D3's dispersion, relaxed 32 placings of 2 pairs of endings, and has a work of separation of 1.81 J/m² for this one", "ZnIn₂Te₄ ends, before relaxing and in one cell of its face, in Te₂, ZnIn₂ at 1.8 Å (the cut goes through a plane of Te₃, and leaves it partly filled, with Te₂)", "GaN(100) is made neutral by a partly filled outer plane, and ends, before relaxing and in 2 cells of its face, in N, Ga₂ at 1.1 Å, N₂ at 2.2 Å"], "other_endings": ["in the same DFT with GaN ending in Ga, N₂ at 1.1 Å, Ga₂ at 2.2 Å, which ranks 0.26 J/m² behind: valence offset −1.38 eV, conduction offset +0.18 eV, dipole −1.94 eV and work of separation 1.42 J/m², with a bare ionisation energy of 5.20 eV for GaN and N–Te nearest across (its joined cell's furthest atom, of Te, moved 3.20 Å; less sure, for a rearranged joined cell and the start of a reaction or of mixing)"], "bonding": "shortest distance across 1.83 Å (N–Zn, the film's atom first); contacts within 1.17 times their covalent radii and 0.7 Å of both atoms' shortest: N–Zn 1.3 per nm² at 1.83 Å, N–In 2.6 per nm² at 2.03–2.13 Å, N–Te 1.3 per nm² at 2.04 Å, Ga–Te 5.2 per nm² at 2.60–2.67 Å", "structure": {"cell_A": [[6.153, 0.0, 0.0], [0.0, 12.383, 0.0], [0.0, 0.0, 60.48]], "symbols": "Te Te Zn In In Te Te Te Te Zn In In Te Te Te Te Zn In In Te Te Te Te Zn In In Te Te Te Te Zn In In Te Te Te Te Zn In In Te Te Te Te Zn In In Te Te Te Te Zn In In Te Te N Ga Ga N N Ga Ga N N Ga Ga N N Ga Ga N N Ga Ga N N Ga Ga N N Ga Ga N N Ga Ga N N Ga Ga N N Ga Ga N N Ga Ga N N Ga Ga N N Ga Ga N N Ga Ga N N Ga Ga N N Ga Ga N N Ga Ga N N Ga Ga N N Ga Ga N N Ga Ga N N Ga Ga N N Ga Ga N N Ga Ga N N Ga Ga N N Ga Ga N N Ga Ga N N Ga Ga N N Ga Ga N N Ga Ga N N Ga Ga N N Ga Ga N N Ga Ga N N Ga Ga N N Ga Ga N N Ga Ga N N Ga Ga N", "substrate_atoms": 56, "positions_from_the_learned_potential_A": [[4.68, 10.9, 7.05], [1.63, 7.57, 7.12], [2.68, 6.66, 9.21], [3.5, 11.87, 9.27], [0.04, 9.18, 8.62], [1.45, 4.57, 10.2], [4.84, 1.67, 10.33], [4.49, 7.92, 10.56], [1.48, 10.67, 10.66], [0.0, 0.03, 12.0], [6.14, 6.19, 11.99], [3.06, 3.11, 11.99], [4.52, 10.75, 13.3], [1.77, 7.83, 13.43], [1.31, 1.64, 13.61], [4.71, 4.55, 13.75], [3.08, 6.19, 15.06], [3.08, 12.38, 15.06], [6.15, 9.29, 15.06], [1.45, 4.55, 16.37], [4.84, 1.64, 16.51], [4.39, 7.83, 16.69], [1.63, 10.75, 16.83], [6.15, 12.38, 18.14], [6.15, 6.19, 18.14], [3.08, 3.1, 18.14], [4.52, 10.75, 19.45], [1.77, 7.83, 19.59], [1.31, 1.64, 19.77], [4.71, 4.55, 19.9], [3.08, 6.19, 21.22], [3.08, 12.38, 21.22], [6.15, 9.29, 21.22], [1.45, 4.55, 22.53], [4.84, 1.64, 22.66], [4.39, 7.83, 22.84], [1.63, 10.75, 22.98], [6.15, 12.38, 24.29], [6.15, 6.19, 24.29], [3.08, 3.1, 24.29], [4.52, 10.75, 25.6], [1.77, 7.83, 25.74], [1.31, 1.64, 25.92], [4.71, 4.55, 26.06], [3.01, 6.12, 27.42], [3.05, 12.37, 27.3], [0.02, 9.32, 27.3], [1.51, 4.73, 28.97], [4.75, 1.51, 28.82], [4.72, 7.68, 28.98], [1.38, 10.99, 29.17], [5.51, 0.13, 30.79], [3.03, 9.18, 30.61], [3.26, 3.35, 30.59], [5.89, 3.21, 31.74], [3.56, 6.28, 31.83], [4.1, 1.77, 53.43], [5.87, 10.86, 52.21], [5.41, 1.57, 52.2], [5.65, 3.13, 51.06], [5.63, 0.03, 51.06], [4.1, 3.15, 49.89], [1.03, 3.13, 49.88], [4.1, 1.59, 48.75], [1.02, 1.58, 48.74], [5.64, 4.69, 47.58], [5.64, 1.59, 47.58], [5.64, 3.14, 46.42], [5.64, 0.04, 46.42], [1.02, 0.04, 45.26], [4.1, 0.04, 45.26], [4.1, 1.59, 44.11], [1.02, 1.59, 44.11], [5.64, 10.88, 42.94], [5.64, 1.59, 42.94], [5.64, 3.14, 41.79], [5.64, 0.04, 41.79], [4.1, 3.14, 40.62], [1.02, 3.14, 40.62], [4.1, 1.59, 39.47], [1.02, 1.59, 39.47], [5.64, 10.88, 38.33], [5.64, 1.59, 38.32], [5.65, 3.14, 37.15], [5.64, 0.04, 37.18], [1.01, 0.02, 36.03], [4.11, 0.02, 36.03], [4.13, 1.55, 34.83], [0.99, 1.54, 34.83], [2.56, 1.75, 33.82], [5.63, 1.34, 33.6], [5.61, 12.15, 32.57], [4.1, 7.96, 53.43], [5.87, 4.66, 52.21], [5.41, 7.76, 52.2], [5.65, 9.32, 51.06], [5.63, 6.22, 51.06], [4.1, 9.34, 49.89], [1.03, 9.32, 49.88], [4.1, 7.79, 48.75], [1.02, 7.77, 48.74], [5.64, 10.88, 47.58], [5.64, 7.78, 47.58], [5.64, 9.33, 46.42], [5.64, 6.23, 46.42], [1.02, 6.23, 45.26], [4.1, 6.23, 45.26], [4.1, 7.78, 44.11], [1.02, 7.78, 44.11], [5.64, 4.69, 42.94], [5.64, 7.78, 42.94], [5.64, 9.33, 41.79], [5.64, 6.23, 41.79], [4.1, 9.33, 40.62], [1.02, 9.33, 40.62], [4.1, 7.78, 39.47], [1.02, 7.78, 39.47], [5.64, 4.7, 38.31], [5.64, 7.77, 38.32], [5.64, 9.33, 37.18], [5.65, 6.23, 37.14], [1.04, 6.26, 35.99], [4.1, 6.26, 35.99], [4.06, 7.83, 34.9], [1.0, 7.79, 34.83], [2.55, 7.89, 33.72], [5.59, 8.11, 33.65], [5.42, 6.49, 32.65], [1.03, 4.86, 53.43], [2.79, 1.57, 52.21], [2.34, 4.67, 52.2], [2.58, 6.22, 51.06], [2.55, 3.13, 51.06], [1.03, 6.24, 49.89], [4.1, 6.22, 49.88], [1.02, 4.69, 48.75], [4.1, 4.68, 48.74], [2.56, 7.78, 47.58], [2.56, 4.69, 47.58], [2.56, 6.23, 46.42], [2.56, 3.14, 46.42], [4.1, 3.14, 45.26], [1.02, 3.14, 45.26], [1.02, 4.69, 44.11], [4.1, 4.69, 44.11], [2.56, 1.59, 42.94], [2.56, 4.69, 42.94], [2.56, 6.23, 41.79], [2.56, 3.14, 41.79], [1.02, 6.23, 40.62], [4.1, 6.23, 40.62], [1.02, 4.69, 39.47], [4.1, 4.69, 39.47], [2.56, 1.6, 38.31], [2.56, 4.68, 38.31], [2.57, 6.23, 37.16], [2.57, 3.13, 37.12], [4.14, 3.14, 36.0], [1.01, 3.15, 35.98], [1.07, 4.72, 34.8], [4.13, 4.67, 34.84], [5.67, 4.92, 33.68], [2.61, 4.57, 33.66], [2.46, 3.02, 32.54], [1.03, 11.06, 53.43], [2.79, 7.76, 52.21], [2.34, 10.86, 52.2], [2.58, 0.03, 51.06], [2.55, 9.32, 51.06], [1.03, 0.05, 49.89], [4.1, 0.03, 49.88], [1.02, 10.88, 48.75], [4.1, 10.87, 48.74], [2.56, 1.59, 47.58], [2.56, 10.88, 47.58], [2.56, 0.04, 46.42], [2.56, 9.33, 46.42], [4.1, 9.33, 45.26], [1.02, 9.33, 45.26], [1.02, 10.88, 44.11], [4.1, 10.88, 44.11], [2.56, 7.78, 42.94], [2.56, 10.88, 42.94], [2.56, 0.04, 41.79], [2.56, 9.33, 41.79], [1.02, 0.04, 40.62], [4.1, 0.04, 40.62], [1.02, 10.88, 39.47], [4.1, 10.88, 39.47], [2.56, 7.78, 38.32], [2.56, 10.89, 38.33], [2.56, 0.05, 37.17], [2.54, 9.34, 37.2], [4.08, 9.34, 36.07], [1.02, 9.31, 36.03], [1.0, 10.88, 34.87], [4.12, 10.89, 34.88], [5.64, 10.57, 33.57], [2.56, 10.71, 33.85], [2.46, 9.43, 32.55]], "relaxed_positions_A": [[4.68, 10.9, 7.05], [1.63, 7.57, 7.12], [2.68, 6.66, 9.21], [3.5, 11.87, 9.27], [0.04, 9.18, 8.62], [1.45, 4.57, 10.2], [4.84, 1.67, 10.33], [4.49, 7.92, 10.56], [1.48, 10.67, 10.66], [0.0, 0.03, 12.0], [6.14, 6.19, 11.99], [3.06, 3.11, 11.99], [4.52, 10.75, 13.3], [1.77, 7.83, 13.43], [1.31, 1.64, 13.61], [4.71, 4.55, 13.75], [3.08, 6.19, 15.06], [3.08, 12.38, 15.06], [6.15, 9.29, 15.06], [1.45, 4.55, 16.37], [4.84, 1.64, 16.51], [4.39, 7.83, 16.69], [1.63, 10.75, 16.83], [6.15, 12.38, 18.14], [6.15, 6.19, 18.14], [3.08, 3.1, 18.14], [4.52, 10.75, 19.45], [1.77, 7.83, 19.59], [1.31, 1.64, 19.77], [4.71, 4.55, 19.9], [3.08, 6.19, 21.22], [3.08, 12.38, 21.22], [6.15, 9.29, 21.22], [1.45, 4.55, 22.53], [4.84, 1.64, 22.66], [4.39, 7.83, 22.84], [1.63, 10.75, 22.98], [6.15, 12.38, 24.29], [6.15, 6.19, 24.29], [3.08, 3.1, 24.29], [4.52, 10.75, 25.6], [1.77, 7.83, 25.74], [1.31, 1.64, 25.92], [4.71, 4.55, 26.06], [3.0, 6.13, 27.44], [3.04, 12.36, 27.31], [0.01, 9.3, 27.31], [1.53, 4.72, 28.95], [4.74, 1.48, 28.82], [4.76, 7.66, 29.02], [1.38, 10.98, 29.18], [5.54, 0.09, 30.77], [3.12, 9.24, 30.65], [3.27, 3.33, 30.62], [5.89, 3.22, 31.72], [3.51, 6.29, 31.87], [4.09, 1.77, 53.44], [5.85, 10.86, 52.22], [5.4, 1.57, 52.22], [5.64, 3.13, 51.07], [5.61, 0.03, 51.07], [4.09, 3.15, 49.91], [1.01, 3.13, 49.89], [4.08, 1.59, 48.76], [1.01, 1.58, 48.75], [5.62, 4.69, 47.59], [5.62, 1.59, 47.59], [5.62, 3.14, 46.44], [5.62, 0.04, 46.44], [1.01, 0.04, 45.27], [4.09, 0.04, 45.27], [4.09, 1.59, 44.12], [1.01, 1.59, 44.12], [5.62, 10.88, 42.95], [5.62, 1.59, 42.95], [5.62, 3.14, 41.8], [5.62, 0.04, 41.8], [4.09, 3.14, 40.64], [1.01, 3.14, 40.64], [4.09, 1.59, 39.48], [1.01, 1.59, 39.48], [5.62, 10.88, 38.34], [5.63, 1.59, 38.33], [5.64, 3.14, 37.16], [5.62, 0.04, 37.19], [0.99, 0.02, 36.03], [4.09, 0.03, 36.03], [4.12, 1.55, 34.84], [0.97, 1.54, 34.84], [2.55, 1.72, 33.82], [5.61, 1.34, 33.58], [5.57, 12.14, 32.57], [4.09, 7.96, 53.44], [5.85, 4.67, 52.22], [5.4, 7.76, 52.22], [5.64, 9.32, 51.07], [5.61, 6.22, 51.07], [4.09, 9.34, 49.91], [1.01, 9.32, 49.89], [4.08, 7.79, 48.76], [1.01, 7.78, 48.75], [5.62, 10.88, 47.59], [5.62, 7.78, 47.59], [5.62, 9.33, 46.44], [5.62, 6.23, 46.44], [1.01, 6.23, 45.27], [4.09, 6.23, 45.27], [4.09, 7.78, 44.12], [1.01, 7.78, 44.12], [5.62, 4.69, 42.95], [5.62, 7.78, 42.95], [5.62, 9.33, 41.8], [5.62, 6.23, 41.8], [4.09, 9.33, 40.64], [1.01, 9.33, 40.64], [4.09, 7.78, 39.48], [1.01, 7.78, 39.48], [5.63, 4.7, 38.32], [5.62, 7.77, 38.32], [5.62, 9.33, 37.19], [5.63, 6.23, 37.15], [1.03, 6.26, 35.99], [4.08, 6.25, 35.99], [4.04, 7.83, 34.91], [0.98, 7.79, 34.84], [2.52, 7.92, 33.72], [5.57, 8.12, 33.66], [5.39, 6.51, 32.63], [1.01, 4.86, 53.44], [2.78, 1.57, 52.22], [2.32, 4.67, 52.22], [2.56, 6.22, 51.07], [2.54, 3.13, 51.07], [1.01, 6.24, 49.91], [4.09, 6.22, 49.89], [1.01, 4.69, 48.76], [4.09, 4.68, 48.75], [2.55, 7.78, 47.59], [2.55, 4.69, 47.59], [2.55, 6.23, 46.44], [2.55, 3.14, 46.44], [4.09, 3.14, 45.27], [1.01, 3.14, 45.27], [1.01, 4.69, 44.12], [4.09, 4.69, 44.12], [2.55, 1.59, 42.95], [2.55, 4.69, 42.95], [2.55, 6.23, 41.8], [2.55, 3.14, 41.8], [1.01, 6.23, 40.64], [4.09, 6.23, 40.64], [1.01, 4.69, 39.48], [4.09, 4.69, 39.48], [2.55, 1.6, 38.32], [2.55, 4.68, 38.31], [2.55, 6.23, 37.17], [2.55, 3.13, 37.13], [4.12, 3.13, 36.0], [0.99, 3.15, 35.97], [1.05, 4.72, 34.81], [4.12, 4.67, 34.85], [5.66, 4.93, 33.67], [2.6, 4.53, 33.67], [2.41, 3.0, 32.55], [1.01, 11.06, 53.44], [2.78, 7.76, 52.22], [2.32, 10.86, 52.22], [2.56, 0.03, 51.07], [2.54, 9.32, 51.07], [1.01, 0.05, 49.91], [4.09, 0.03, 49.89], [1.01, 10.88, 48.76], [4.09, 10.87, 48.75], [2.55, 1.59, 47.59], [2.55, 10.88, 47.59], [2.55, 0.04, 46.44], [2.55, 9.33, 46.44], [4.09, 9.33, 45.27], [1.01, 9.33, 45.27], [1.01, 10.88, 44.12], [4.09, 10.88, 44.12], [2.55, 7.78, 42.95], [2.55, 10.88, 42.95], [2.55, 0.04, 41.8], [2.55, 9.33, 41.8], [1.01, 0.04, 40.64], [4.09, 0.04, 40.64], [1.01, 10.88, 39.48], [4.09, 10.88, 39.48], [2.55, 7.77, 38.33], [2.54, 10.89, 38.33], [2.54, 0.05, 37.18], [2.52, 9.33, 37.21], [4.06, 9.34, 36.07], [1.0, 9.32, 36.04], [0.99, 10.88, 34.88], [4.1, 10.89, 34.89], [5.62, 10.56, 33.59], [2.55, 10.74, 33.84], [2.42, 9.46, 32.54]], "largest_force_eV_per_A": 0.051}, "notes_on_the_results": {"warnings": ["ZnIn₂Te₄'s bare levels, and so the dipole, are those of its partly filled plane, and may be far from a real surface's. So may the line-up, where the crystals hardly bond.", "Alone, the slab of GaN has states deep in its gap, as a face that isn't fully reconstructed does. Its bare levels, the dipole and the work may therefore be far from a real surface's, and so may the line-up where the crystals hardly bond.", "The joined cell has rearranged, moving an atom of In in ZnIn₂Te₄ by 4.4 Å, and another search could end elsewhere."]}, "run_times": ["structure search with the learned potential PET-MAD and D3 (200 atoms): 636 s on 16 vCPUs (AMD EPYC).", "r²SCAN+rVV10 potentials and edges of a bulk crystal in our DFT code, 2 runs (2 to 7 atoms): 6 to 10 s each on 16 vCPUs (AMD EPYC).", "HSE06 band edges of a bulk crystal in our DFT code, 2 runs (2 to 7 atoms): 4 to 14 s each on 16 vCPUs (AMD EPYC).", "r²SCAN+rVV10 relaxation of a slab in our DFT code, 5 runs (56 to 200 atoms): 154 to 2,329 s each on 16 vCPUs (AMD EPYC, Intel Xeon).", "r²SCAN+rVV10 single point of a slab in our DFT code, 5 runs (56 to 200 atoms): 59 to 1,013 s each on 16 vCPUs (Intel Xeon)."]}